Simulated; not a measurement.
{"series": "Adsorption of HexSH on Si(100)", "what_changes": "how the surface is ended", "about": "These values are gathered from the members' own records, and the series may have further members that aren't given here. A pair of members is compared in the methods that have both. The methods disagree on it if two put it in opposite orders, each by more than any stated margin, and it's otherwise too close to tell if one is within that margin. Signs are counted likewise. A percentage is null where the mean size is within the margin. Agreement between methods doesn't show that they're right.", "quantities": [{"quantity": "adsorption energy, in eV", "methods_and_checks": ["Plane-wave PAW DFT, with one adsorbate in a periodic slab's cell. A learned potential proposed the poses, r²SCAN+rVV10 relaxed the best, and the other functionals took its lowest structure, which they relaxed again on metals and left as it was elsewhere, so another form may be lower in them. Each value is for the lowest structure found in which the adsorbate stays whole, counted from the clean slab and the free adsorbate, and is negative for binding. A member that reacted in every start, or in effect in its lowest structure, is missing. Reactions weren't searched for and no barrier was calculated, so a member with no remark on a lower product may be only metastable too. Members can also differ in their cell, as each one's coverage shows, and unlike surfaces in their slab's thickness and in how fully they're ended."], "members": [{"member": "Si(100)-(2×1), with one Cl on each dimer atom", "note": "0.8 per nm²; no bond to the surface; without the slab its periodic images attract it by 0.04 eV in r²SCAN+rVV10; its class is unchecked against measurements", "r²SCAN+rVV10": -0.45, "rev-vdW-DF2": -0.44, "RPBE-D3": -0.44, "HSE06-D3": -0.51, "ωB97M-V": -0.51}, {"member": "Si(100)-(2×1), with one H on each dimer atom", "note": "0.8 per nm²; no bond to the surface; its class is unchecked against measurements", "r²SCAN+rVV10": -0.45, "rev-vdW-DF2": -0.44, "RPBE-D3": -0.42, "HSE06-D3": -0.57, "ωB97M-V": -0.59}, {"member": "Si(100)-(2×1), with one OH and one H on each dimer, and every OH on the same side of the row", "note": "0.8 per nm²; hydrogen-bonded; counted from a metastable form of the clean slab; its class is unchecked against measurements", "r²SCAN+rVV10": -0.75, "rev-vdW-DF2": -0.75, "RPBE-D3": -0.72, "HSE06-D3": -0.83, "ωB97M-V": -0.76}], "agreement": {"margin": 0.05, "all methods": {"on_each_member's_sign": {"agree": 3, "disagree": 0}, "on_each_pair's_order": {"agree": 2, "disagree": 0, "too_close_to_tell": 1}}, "rev-vdW-DF2 against r²SCAN+rVV10": {"on_each_member's_sign": {"agree": 3, "disagree": 0}, "on_each_pair's_order": {"agree": 2, "disagree": 0, "too_close_to_tell": 1}, "mean_difference": 0.00667, "mean_absolute_difference_as_percent_of_the_mean_size": 1.2, "mean_absolute_difference_in_changes_between_members_as_percent_of_their_mean_size": 3.3}, "RPBE-D3 against r²SCAN+rVV10": {"on_each_member's_sign": {"agree": 3, "disagree": 0}, "on_each_pair's_order": {"agree": 2, "disagree": 0, "too_close_to_tell": 1}, "mean_difference": 0.0233, "mean_absolute_difference_as_percent_of_the_mean_size": 4.2, "mean_absolute_difference_in_changes_between_members_as_percent_of_their_mean_size": 6.7}, "HSE06-D3 against r²SCAN+rVV10": {"on_each_member's_sign": {"agree": 3, "disagree": 0}, "on_each_pair's_order": {"agree": 2, "disagree": 0, "too_close_to_tell": 1}, "mean_difference": -0.0867, "mean_absolute_difference_as_percent_of_the_mean_size": 15.8, "mean_absolute_difference_in_changes_between_members_as_percent_of_their_mean_size": 20.0}, "ωB97M-V against r²SCAN+rVV10": {"on_each_member's_sign": {"agree": 3, "disagree": 0}, "on_each_pair's_order": {"agree": 2, "disagree": 0, "too_close_to_tell": 1}, "mean_difference": -0.07, "mean_absolute_difference_as_percent_of_the_mean_size": 12.7, "mean_absolute_difference_in_changes_between_members_as_percent_of_their_mean_size": 43.3}}}]}